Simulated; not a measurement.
{"material": "F-43m GaP(100) on P4₂/nmc HfO₂(001)", "family": "junctions of semiconductors and insulators", "design": {"substrate": "HfO2 P4_2/nmc", "film": "GaP", "fit": 1}, "method": "One abrupt interface between two stoichiometric slabs in vacuum, at 0 K, with the film strained to the substrate. Indices are on the axes of each space group's standard setting. Each crystal was relaxed beforehand in r²SCAN+rVV10 in VASP. The learned potential PET-MAD ranked its faces and endings, and with D3 chose the arrangement, and but for magnetic metals and some other magnets set the film's thinning and inner displacements and each slab's far face, which DFT holds as they are. r²SCAN+rVV10 in our DFT code (PAW, 480 eV, dipole correction) relaxed up to 6 Å on each side of the interface, and the same atoms of each slab alone, for up to three pairs of endings. The values are those of the pair with the highest work of separation less the cost of its two cuts, which is the potential's less what the bare slabs gain in DFT. Band edges are those of the unstrained bulk crystals in HSE06, plus any spin–orbit shift from r²SCAN in VASP, lined up by the atoms' potentials in each slab's middle, and followed to the interface along any field there.", "check_against_measurements": {"summary": "The valence offsets were compared with published measurements on 103 pairs, whatever face was measured, and the conduction offsets on 40, many of them derived from measured gaps. They were 0.91 and 0.93 eV off (root mean square). Half of the valence offsets were within 0.38 eV, but 19 missed by over 1 eV, and the worst by 3.9 eV. Sorted afterwards, those with a face that is said to be made neutral by a partly filled plane, or with a warning of a field, did no better than predicting no change, and those with a gap of over 6 eV were about 1.2 eV off. The work and the dipole are unchecked. About a fifth of the library was added after this comparison: most of its magnets, ordered alloys and semimetals, every crystal of over 24 atoms, and those with Pr, Nd or a noble gas.", "properties": {"valence offset": {"bar": "missed, with a mean error in a change of 0.92 eV, against a bar of 0.35 and 1.76 for predicting no change", "least_change_taken_as_resolved": "0.95 eV"}, "conduction offset": {"bar": "missed, with a mean error in a change of 0.70 eV, against a bar of 0.35 and 1.42 for predicting no change", "least_change_taken_as_resolved": "0.95 eV"}}}, "known_limit": "Our DFT code often warns that a k-mesh, which is shifted off Γ, lacks the crystal's symmetry. For 107 bulk crystals with that warning, the HSE06 gaps were within 0.1 eV of VASP's. Its effect on the slabs is untested.", "warnings": ["Nothing tests how far the two crystals would react in time, or whether this interface could be grown. Other faces, endings or oxygen contents can give very different values."], "caution": "Some of these results are doubtful; see the notes after them.", "substrate": {"formula": "HfO2", "space_group": "P4_2/nmc", "lattice_lengths_A": [3.564, 3.564, 5.152], "face": "(001)", "cells_in_the_ending": 1, "outer_planes_before_relaxing": "O, Hf at 1.0 Å, O at 2.1 Å, O at 2.6 Å", "on_the_relaxed_bare_face": "each element's outermost atom lies at a depth of 0.0 Å for O and 0.9 Å for Hf", "hse06_gap_eV": 6.3, "r2scan_rvv10_gap_without_spin_orbit_coupling_eV": 5.16, "spin_orbit_coupling_included": true, "bare_ionisation_energy_eV": 9.08, "bare_electron_affinity_eV": 2.77}, "film": {"formula": "GaP", "space_group": "F-43m", "lattice_lengths_A": [5.434, 5.434, 5.434], "face": "(100)", "cells_in_the_ending": 2, "outer_planes_before_relaxing": "Ga, P₂ at 1.4 Å, Ga₂ at 2.7 Å", "on_the_relaxed_bare_face": "each element's outermost atom lies at a depth of 0.0 Å for Ga and 0.2 Å for P", "note": "The lattice lengths are the unstrained crystal's, and the bare levels the strained film's.", "hse06_gap_eV": 2.21, "r2scan_rvv10_gap_without_spin_orbit_coupling_eV": 1.79, "spin_orbit_coupling_included": true, "bare_ionisation_energy_eV": 5.48, "bare_electron_affinity_eV": 3.27}, "fit": "4 cells of GaP(100) on 5 of HfO₂(001), with [011] along [120], in 63.5 Å² and 161 atoms; the film is strained by +3.7% and +3.7% in the plane and −3.4% along its normal", "values": {"valence_offset_eV": 4.07, "conduction_offset_eV": -0.02, "work_of_separation_J_per_m2": 0.55, "shortest_distance_across_A": 1.95, "interface_dipole_eV": 0.48, "alignment": "between types I and II, as the two conduction edges are nearly level"}, "standard_errors": {"work_of_separation_J_per_m2": 0.17, "valence_offset_eV": 0.25, "conduction_offset_eV": 0.25, "interface_dipole_eV": 0.35, "shortest_distance_across_A": 0.16}, "definitions": {"valence_offset_eV": "The film's valence edge less the substrate's.", "conduction_offset_eV": "The film's conduction edge less the substrate's.", "work_of_separation_J_per_m2": "The energy to part the interface into two relaxed slabs, with the film still strained.", "shortest_distance_across_A": "The shortest distance between an atom of the substrate and one of the film.", "interface_dipole_eV": "How far joining raises the film's levels against the substrate's, from where a common vacuum level puts them.", "standard_errors": "Rough allowances for tied endings, a field in a slab, charge in r²SCAN's bands or a semimetal's gap on the k-mesh. They aren't statistical, and leave out the method's own error."}, "search": ["the learned potential PET-MAD, with D3's dispersion, relaxed 32 placings of 2 pairs of endings, and has a work of separation of 0.56 J/m² for this one", "HfO₂ ends, before relaxing and in one cell of its face, in O, Hf at 1.0 Å, O at 2.1 Å, O at 2.6 Å", "GaP(100) is made neutral by a partly filled outer plane, and ends, before relaxing and in 2 cells of its face, in Ga, P₂ at 1.4 Å, Ga₂ at 2.7 Å"], "other_endings": ["in the same DFT with GaP ending in P, Ga₂ at 1.4 Å, P₂ at 2.7 Å, which ranks 0.01 J/m² behind: valence offset +3.58 eV, conduction offset −0.51 eV, dipole +1.18 eV and work of separation 0.89 J/m², with a bare ionisation energy of 6.67 eV for GaP and P–O nearest across (its joined cell's furthest atom, of O, moved 1.04 Å; less sure, for states deep in a bare slab's gap and the start of a reaction or of mixing)", "another pair of endings ties with the first, in this ranking or in the potential's alone, so its values could have come first"], "bonding": "shortest distance across 1.95 Å (Ga–O, the film's atom first); contacts within 1.17 times their covalent radii and 0.7 Å of both atoms' shortest: Ga–O 4.7 per nm² at 1.95–2.04 Å, P–Hf 4.7 per nm² at 2.98–3.28 Å", "structure": {"cell_A": [[3.564, 7.128, 0.0], [-7.128, 3.564, 0.0], [0.0, 0.0, 50.4]], "symbols": "O Hf O O Hf O O Hf O O Hf O O Hf O O Hf O O Hf O O Hf O O Hf O O Hf O O Hf O O Hf O O Hf O O Hf O O Hf O O Hf O O Hf O O Hf O O Hf O O Hf O O Hf O O Hf O O Hf O O Hf O O Hf O O Hf O O Hf O O Hf O O Hf O O Hf O O Hf O O Hf O O Hf O O Hf O O Hf O Ga P P Ga Ga P P Ga Ga P P Ga Ga P P Ga Ga P P Ga Ga P P Ga Ga P P Ga Ga P P Ga Ga P P Ga Ga P P Ga Ga P P Ga Ga P P Ga Ga P P Ga Ga P P Ga", "substrate_atoms": 105, "positions_from_the_learned_potential_A": [[-1.81, 3.57, 7.31], [-1.8, 5.35, 8.26], [-3.59, 5.36, 9.19], [-1.8, 3.57, 9.92], [-3.59, 3.56, 10.89], [-3.57, 5.35, 11.89], [-1.78, 3.56, 12.49], [-1.78, 5.35, 13.5], [-3.56, 5.35, 14.54], [-1.78, 3.56, 15.04], [-3.56, 3.56, 16.08], [-3.56, 5.35, 17.12], [-1.78, 3.56, 17.62], [-1.78, 5.35, 18.66], [-3.56, 5.38, 19.71], [-1.76, 3.62, 20.29], [-3.53, 3.56, 21.28], [-3.53, 5.38, 22.29], [-1.7, 3.67, 22.99], [-1.93, 5.42, 23.96], [-3.75, 5.65, 24.9], [-1.81, 7.14, 7.31], [-1.8, 8.92, 8.26], [-3.59, 8.92, 9.19], [-1.8, 7.14, 9.92], [-3.59, 7.13, 10.89], [-3.57, 8.91, 11.89], [-1.78, 7.13, 12.49], [-1.78, 8.91, 13.5], [-3.56, 8.91, 14.54], [-1.78, 7.13, 15.04], [-3.56, 7.13, 16.08], [-3.56, 8.91, 17.12], [-1.78, 7.13, 17.62], [-1.78, 8.91, 18.66], [-3.57, 8.99, 19.7], [-1.79, 7.17, 20.21], [-3.56, 7.16, 21.24], [-3.18, 8.91, 22.22], [-1.64, 7.09, 22.89], [-1.72, 8.86, 23.87], [-3.43, 8.51, 24.88], [-5.37, 3.57, 7.31], [-5.37, 5.35, 8.26], [-0.02, 1.79, 9.19], [-5.37, 3.57, 9.92], [3.54, 7.13, 10.89], [-0.0, 1.78, 11.89], [-5.34, 3.56, 12.49], [-5.35, 5.35, 13.5], [0.0, 1.78, 14.54], [-5.35, 3.56, 15.04], [0.0, 0.0, 16.08], [0.0, 1.78, 17.12], [-5.35, 3.56, 17.62], [-5.35, 5.35, 18.66], [0.0, 1.83, 19.68], [-5.32, 3.62, 20.32], [-3.56, 10.65, 21.26], [0.08, 1.82, 22.22], [-5.15, 3.55, 23.08], [-5.36, 5.44, 23.73], [0.14, 2.25, 24.74], [1.76, 3.57, 7.31], [1.76, 5.35, 8.26], [-0.02, 5.36, 9.19], [1.76, 3.57, 9.92], [-0.02, 3.56, 10.89], [-0.0, 5.35, 11.89], [-5.34, 7.13, 12.49], [1.78, 5.35, 13.5], [-0.0, 5.35, 14.54], [1.78, 3.56, 15.04], [0.0, 3.56, 16.08], [-0.0, 5.35, 17.12], [1.78, 3.56, 17.62], [1.78, 5.35, 18.66], [-0.0, 5.38, 19.7], [1.8, 3.62, 20.23], [0.04, 3.66, 21.23], [0.28, 5.42, 22.22], [-5.22, 7.25, 22.89], [1.63, 5.34, 24.05], [-0.17, 5.67, 24.73], [1.76, 7.14, 7.31], [-1.8, 1.79, 8.26], [-0.02, 8.92, 9.19], [1.76, 7.14, 9.92], [-0.02, 7.13, 10.89], [-0.0, 8.91, 11.89], [1.78, 7.13, 12.49], [-1.78, 1.78, 13.5], [-3.56, 1.78, 14.54], [1.78, 7.13, 15.04], [0.0, 7.13, 16.08], [-3.56, 1.78, 17.12], [1.78, 7.13, 17.62], [-1.78, 1.78, 18.66], [-3.57, 1.84, 19.71], [1.78, 7.17, 20.31], [-0.04, 7.14, 21.22], [-3.33, 1.75, 22.27], [2.21, 7.03, 23.16], [-1.56, 1.79, 23.81], [0.22, 8.77, 24.79], [-1.61, 8.01, 43.09], [-4.2, 2.84, 42.98], [-0.81, 0.71, 42.98], [-6.07, 3.56, 41.58], [-2.5, 1.78, 41.58], [0.17, 7.12, 40.24], [-1.61, 3.56, 40.24], [0.17, 2.66, 38.94], [-3.39, 4.45, 38.94], [-4.28, 2.66, 37.63], [-0.72, 0.88, 37.63], [-0.72, 5.34, 36.31], [-2.5, 1.77, 36.31], [0.18, 7.12, 35.0], [-1.61, 3.55, 35.0], [-1.61, 8.01, 33.69], [-3.39, 4.44, 33.69], [-4.28, 2.66, 32.38], [-0.72, 0.88, 32.38], [-0.72, 5.32, 31.04], [-2.46, 1.78, 31.05], [0.22, 7.1, 29.8], [-1.56, 3.53, 29.7], [0.17, 2.62, 28.21], [1.93, 6.16, 28.36], [-4.72, 2.91, 27.27], [-0.88, 0.79, 26.95], [-2.93, 1.73, 26.69], [0.17, 2.67, 43.09], [1.15, 4.63, 42.98], [-2.59, 6.06, 42.98], [-0.72, 5.34, 41.58], [-4.29, 7.12, 41.58], [-5.17, 5.34, 40.24], [-3.4, 8.91, 40.24], [-1.61, 8.01, 38.94], [1.95, 6.23, 38.94], [1.07, 4.44, 37.63], [-2.5, 6.23, 37.63], [-6.06, 3.55, 36.31], [-4.28, 7.12, 36.31], [-5.17, 5.34, 35.0], [-3.39, 8.9, 35.0], [0.18, 2.66, 33.69], [1.96, 6.23, 33.69], [1.07, 4.44, 32.38], [-2.5, 6.23, 32.38], [-6.06, 3.58, 31.05], [-4.3, 7.12, 31.06], [-5.21, 5.38, 29.73], [-3.44, 8.92, 29.81], [-1.6, 8.05, 28.6], [-3.37, 4.52, 28.48], [1.28, 4.35, 26.91], [-2.04, 6.14, 27.28], [-3.79, 7.14, 26.31]], "relaxed_positions_A": [[-1.81, 3.57, 7.31], [-1.8, 5.35, 8.26], [-3.59, 5.36, 9.19], [-1.8, 3.57, 9.92], [-3.59, 3.56, 10.89], [-3.57, 5.35, 11.89], [-1.78, 3.56, 12.49], [-1.78, 5.35, 13.5], [-3.56, 5.35, 14.54], [-1.78, 3.56, 15.04], [-3.56, 3.56, 16.08], [-3.56, 5.35, 17.12], [-1.78, 3.56, 17.62], [-1.78, 5.35, 18.66], [-3.56, 5.34, 19.68], [-1.76, 3.58, 20.28], [-3.53, 3.58, 21.29], [-3.55, 5.4, 22.26], [-1.73, 3.69, 23.01], [-1.91, 5.45, 24.01], [-3.78, 5.66, 24.87], [-1.81, 7.14, 7.31], [-1.8, 8.92, 8.26], [-3.59, 8.92, 9.19], [-1.8, 7.14, 9.92], [-3.59, 7.13, 10.89], [-3.57, 8.91, 11.89], [-1.78, 7.13, 12.49], [-1.78, 8.91, 13.5], [-3.56, 8.91, 14.54], [-1.78, 7.13, 15.04], [-3.56, 7.13, 16.08], [-3.56, 8.91, 17.12], [-1.78, 7.13, 17.62], [-1.78, 8.91, 18.66], [-3.57, 8.95, 19.68], [-1.79, 7.13, 20.21], [-3.55, 7.19, 21.27], [-3.18, 8.93, 22.19], [-1.68, 7.11, 22.9], [-1.71, 8.89, 23.9], [-3.45, 8.53, 24.85], [-5.37, 3.57, 7.31], [-5.37, 5.35, 8.26], [-0.02, 1.79, 9.19], [-5.37, 3.57, 9.92], [3.54, 7.13, 10.89], [-0.0, 1.78, 11.89], [-5.34, 3.56, 12.49], [-5.35, 5.35, 13.5], [0.0, 1.78, 14.54], [-5.35, 3.56, 15.04], [0.0, 0.0, 16.08], [0.0, 1.78, 17.12], [-5.35, 3.56, 17.62], [-5.35, 5.35, 18.66], [0.0, 1.76, 19.65], [-5.31, 3.58, 20.3], [-3.56, 10.67, 21.25], [0.08, 1.83, 22.18], [-5.17, 3.56, 23.05], [-5.37, 5.46, 23.72], [0.14, 2.31, 24.7], [1.76, 3.57, 7.31], [1.76, 5.35, 8.26], [-0.02, 5.36, 9.19], [1.76, 3.57, 9.92], [-0.02, 3.56, 10.89], [-0.0, 5.35, 11.89], [-5.34, 7.13, 12.49], [1.78, 5.35, 13.5], [0.0, 5.35, 14.54], [1.78, 3.56, 15.04], [0.0, 3.56, 16.08], [0.0, 5.35, 17.12], [1.78, 3.56, 17.62], [1.78, 5.35, 18.66], [-0.0, 5.34, 19.67], [1.8, 3.58, 20.22], [0.04, 3.68, 21.25], [0.24, 5.43, 22.2], [-5.23, 7.28, 22.86], [1.67, 5.35, 24.07], [-0.13, 5.73, 24.7], [1.76, 7.14, 7.31], [-1.8, 1.79, 8.26], [-0.02, 8.92, 9.19], [1.76, 7.14, 9.92], [-0.02, 7.13, 10.89], [-0.0, 8.91, 11.89], [1.78, 7.13, 12.49], [-1.78, 1.78, 13.5], [-3.56, 1.78, 14.54], [1.78, 7.13, 15.04], [0.0, 7.13, 16.08], [-3.56, 1.78, 17.12], [1.78, 7.13, 17.62], [-1.78, 1.78, 18.66], [-3.57, 1.8, 19.67], [1.78, 7.13, 20.28], [-0.05, 7.16, 21.23], [-3.33, 1.76, 22.23], [2.2, 7.05, 23.11], [-1.55, 1.79, 23.81], [0.22, 8.73, 24.74], [-1.6, 7.99, 43.02], [-4.19, 2.82, 42.92], [-0.8, 0.69, 42.92], [-6.06, 3.54, 41.52], [-2.49, 1.76, 41.52], [0.19, 7.1, 40.18], [-1.6, 3.54, 40.18], [0.18, 2.64, 38.87], [-3.38, 4.43, 38.87], [-4.27, 2.64, 37.56], [-0.7, 0.86, 37.56], [-0.7, 5.32, 36.25], [-2.49, 1.75, 36.25], [0.19, 7.1, 34.94], [-1.6, 3.53, 34.94], [-1.6, 7.99, 33.62], [-3.38, 4.42, 33.62], [-4.27, 2.64, 32.31], [-0.7, 0.86, 32.31], [-0.71, 5.29, 30.98], [-2.45, 1.76, 30.99], [0.24, 7.08, 29.72], [-1.57, 3.51, 29.61], [0.18, 2.59, 28.16], [1.94, 6.13, 28.31], [-4.73, 2.88, 27.12], [-0.87, 0.75, 26.84], [-2.93, 1.68, 26.64], [0.19, 2.65, 43.02], [1.16, 4.61, 42.92], [-2.58, 6.04, 42.92], [-0.71, 5.32, 41.52], [-4.27, 7.1, 41.52], [-5.16, 5.32, 40.18], [-3.38, 8.88, 40.18], [-1.6, 7.99, 38.87], [1.96, 6.21, 38.87], [1.08, 4.42, 37.56], [-2.49, 6.21, 37.56], [-6.05, 3.53, 36.25], [-4.27, 7.1, 36.25], [-5.16, 5.32, 34.94], [-3.38, 8.88, 34.94], [0.19, 2.64, 33.62], [1.97, 6.21, 33.62], [1.08, 4.42, 32.31], [-2.49, 6.21, 32.31], [-6.05, 3.55, 30.99], [-4.3, 7.09, 31.0], [-5.2, 5.35, 29.64], [-3.42, 8.88, 29.72], [-1.59, 8.02, 28.51], [-3.37, 4.49, 28.37], [1.27, 4.34, 26.84], [-2.0, 6.09, 27.15], [-3.79, 7.13, 26.29]], "largest_force_eV_per_A": 0.06}, "notes_on_the_results": {"warnings": ["GaP's bare levels, and so the dipole, are those of its partly filled plane, and may be far from a real surface's. So may the line-up, where the crystals hardly bond."]}, "run_times": ["structure search with the learned potential PET-MAD and D3 (161 atoms): 385 s on 16 vCPUs (AMD EPYC).", "r²SCAN+rVV10 potentials and edges of a bulk crystal in our DFT code, 2 runs (2 to 6 atoms): 3 to 4 s each on 16 vCPUs (AMD EPYC).", "HSE06 band edges of a bulk crystal in our DFT code, 2 runs (2 to 6 atoms): 7 to 8 s each on 16 vCPUs (AMD EPYC, Intel Xeon).", "r²SCAN+rVV10 relaxation of a slab in our DFT code, 5 runs (56 to 161 atoms): 36 to 465 s each on 16 vCPUs (AMD EPYC).", "r²SCAN+rVV10 single point of a slab in our DFT code, 5 runs (56 to 161 atoms): 28 to 605 s each on 16 vCPUs (AMD EPYC, Intel Xeon)."]}